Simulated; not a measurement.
{"formula": "AcTeCl", "space_group": "Pnma", "property": "effective masses", "method": {"name": "r²SCAN+rVV10 without spin–orbit coupling or phonons, as the bare bands' conductivity masses, averaged over each edge's carriers at 300 K", "program": "The DFT code and BoltzTraP2 26.3.1", "known_error": "In our tests against HSE06 with spin–orbit coupling, r²SCAN's mean masses were 8% off for the electrons of 12 semiconductors and 13% off for the holes of nine, which were mostly too light."}, "notes": ["A carrier's mass is the harmonic mean over directions.", "The distance to the next band is the least at one k-point, among the states within 0.1 eV of the edge.", "Spin–orbit coupling on its heavy atoms can change the masses markedly.", "The remaining notes are on the crystal's structure and ground state.", "The gap in r²SCAN+rVV10 is typically 20 to 30% too narrow, by our tests.", "With spin–orbit coupling a gap in r²SCAN+rVV10 is usually too narrow, so it needn't be nearer the real one than the gap without."], "values": {"electron_mass_mₑ": 0.44, "electron_masses_by_direction_mₑ": {"along b": 0.35, "along a": 0.42, "along c": 0.6}, "electron_density_of_states_mass_mₑ": 0.44, "effective_density_of_conduction_states_at_300_K_per_cm3": 7.3e+18, "conduction_bottom_at": "Γ", "distance_to_the_next_conduction_band_eV": 0.97, "hole_mass_mₑ": 1.1, "hole_masses_by_direction_mₑ": {"along c": 0.57, "along b": 1.3, "along a": 3.5}, "hole_density_of_states_mass_mₑ": 1.3, "effective_density_of_valence_states_at_300_K_per_cm3": 3.9e+19, "valence_top_at": "Γ", "distance_to_the_next_valence_band_eV": 0.09}, "structure": {"cell": {"a": 8.169, "b": 4.676, "c": 9.643}, "sites": [["Ac", "4c", 0.2399, 0.25, 0.1294], ["Te", "4c", 0.4614, 0.25, 0.8285], ["Cl", "4c", 0.366, 0.25, 0.4401]], "relaxed_in": "r²SCAN+rVV10", "starting_structure": "a guess, made by putting other elements into another crystal's structure, and relaxing or resizing it with learned potentials"}, "ground_state": {"method": "r²SCAN+rVV10", "program": "dft", "energy_above_hull_meV_per_atom": 0, "magnetic_order": "none"}, "run_times": {"this_property": ["r²SCAN+rVV10 single point with band energies, 6 runs (12 atoms, 45 k-points): from 23 s (bands at 36 k-points) to 76 s (bands at 320 k-points) on 16 vCPUs (Intel Xeon), summing to 5.2 min.", "BoltzTraP2, band interpolation and Boltzmann transport (12 atoms, 4 bands, 475 irreducible k-points): 12 s on 4 vCPUs (AMD EPYC).", "Together these used 83 vCPU-minutes."]}}